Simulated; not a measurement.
{"property": "nucleation of a metal on a surface: a small cluster, flat against heaped", "metal": "Zn", "atoms": 3, "substrate": "TiN(111), with a full layer of NH in the places of the next N", "series": ["Zn clusters on TiN(111), with a full layer of NH in the places of the next N, by the number of atoms", "Clusters of 3 atoms on TiN(111), with a full layer of NH in the places of the next N, by the metal", "Clusters of 3 Zn atoms, by the substrate"], "slab": "The slab was cut from the bulk crystal, with 7 atomic layers, of which 4 are Ti. The lowest 3 are held at the bulk's places. A held layer of O covers its back. Its cell has 120 atoms. The full, ordered layer is an idealised ending.", "method": "Plane-wave PAW DFT, with a dipole correction, a 3×3 k-mesh and 0.15 eV of Gaussian smearing, from which the energies are extrapolated to none. r²SCAN+rVV10 (cutoff 570 eV) chose the structures. RPBE (510 eV) and PBEsol (510 eV) relaxed those again wherever they give a value, with no wider search. All are on r²SCAN+rVV10's lattice. In the DFT code each final energy had a search for lower electronic states with collinear spins, which doesn't try every magnetic order. There is no spin–orbit, zero-point or thermal term, and no vibrations were calculated. The free atom is in each method's lowest state, which needn't be the real atom's.", "search": "The learned potentials PET-MAD-S v1.6.0 and PET-OMat-S v1.0.0 (with D3) and a third one relaxed 370 random, grown and altered starts, and any that split or came within 4.3 Å of its periodic image was dropped. r²SCAN+rVV10 at 450 eV on a 2×2 k-mesh shifted off Γ began to relax 11 of their low structures, and went on with 6, of which 2 had the full settings. A potential also chose some of the relaxations' steps, but every structure here ends on DFT's own forces (at most 0.06 eV/Å, or 0.08 in the other relaxed methods).", "definitions": "A cluster is heaped if an atom sits on top of others, or stands over 1.2 Å above one and clearly further from the slab, so an upright one counts. Any other is called flat, and can be tilted, puckered or even three-dimensional. Either may be a saddle. One under which a bond of the slab has parted counts apart, as reacted. Reactions, alloying and defects weren't searched for. But for their difference, the energies are of the lower of flat and heaped, and a positive binding is a gain.", "known_errors": "This method missed our own marks against measurements. In r²SCAN+rVV10, dimers' binding on metals had a median error of 47% (0.09 eV; always guessing the measured median gives 34%), too strong in 6 of 14, with the right sign in 10 of 11 changes over 0.1 eV. Lone atoms' binding, nearly all on metals, had a median error of 26% (0.53 eV; always guessing the measured median gives 15%), too strong in 21 of 26, with the right sign in 48 of 62 changes over 0.1 eV. Whether the flat cluster of six is the lower gave the observed wetting in 50 of 59 pairs, and wrongly said 'wets' in 9 and 'does not wet' in 0, while guessing that metals alone are wetted gets 50. No nitride, silica or passivated face was among these. A search of twice the effort from another seed, on 25 random pairs of this sort, ended over 0.1 eV lower for 8 of 129 structures and as much higher for 1 (by at most 1.2 eV, or 11% of that one's binding against free atoms). It found 6 forms that the first hadn't, and missed 3. With a denser mesh (and a metal one layer thicker) or a wider sheet, the binding per atom of 12 clusters of four against free atoms moved by at most 0.09 eV (2%). Heaped less flat moved by at most 0.11 eV (10% of its mean size), but for one case whose new search missed the lowest heap, by 2.0 eV.", "doubts": ["Some of these results are doubtful; see the notes after them."], "energies_eV": {"binding per atom, against lone adatoms": {"r²SCAN+rVV10": 0.2, "RPBE": 0.04, "PBEsol": 0.21}, "binding of the last atom, against a lone adatom": {"r²SCAN+rVV10": 0.46, "PBEsol": 0.48}, "energy per atom over the bulk metal": {"r²SCAN+rVV10": 1.28, "RPBE": 0.7, "PBEsol": 1.24}, "binding per atom, against free atoms": {"r²SCAN+rVV10": 0.4, "RPBE": 0.04, "PBEsol": 0.34}}, "agreement_on_the_sign": {"binding per atom, against lone adatoms": "too close to tell, as a value is within 0.04 eV of zero"}, "forms_not_found": {"heaped": "Of the heaped structures that r²SCAN+rVV10 followed, 2 became flat."}, "structures_in_r²SCAN+rVV10": {"surface_cell_ang": [[10.35, 0.0], [-5.17, 8.96]], "flat": {"shape": "planar", "raised_atoms": 0, "distances_between_neighbours_ang": [2.68, 2.68, 2.68], "each_atom's_nearest_in_the_slab_ang": ["H 2.57, H 2.57, H 2.72", "H 2.57, H 2.57, H 2.72", "H 2.57, H 2.57, H 2.72"], "heights_over_the_clean_slab's_highest_atom_but_H_ang": [2.94, 2.94, 2.94], "largest_move_of_a_slab_atom_but_H_ang": 0.01, "bader_charge_e": 0.05, "atoms'_Hirshfeld_moments_muB": [0.0, 0.0, 0.0], "moment_of_the_cell_muB": 0.0, "work_function_eV": 3.23, "binding_within_the_cluster_lifted_off_and_frozen_eV": 0.47, "binding_of_that_frozen_cluster_to_the_slab_eV": 0.74, "distance_to_its_periodic_image_ang": 8.1, "atoms_from_its_middle_ang": ["Zn 1.55 0.00 0.00", "Zn -0.77 1.34 0.00", "Zn -0.77 -1.34 0.00"], "nearest_slab_atoms_ang": ["H -1.83 0.00 -1.92", "H 0.92 -1.59 -1.92", "H 0.92 1.59 -1.92", "H -1.74 -3.01 -1.92", "H -1.74 3.02 -1.92", "H 3.48 0.00 -1.92", "N -1.73 0.00 -2.94", "N 0.87 -1.50 -2.94", "N 0.87 1.50 -2.94"]}}, "lone_adatom": {"binding_against_the_free_atom_eV": {"r²SCAN+rVV10": 0.21, "RPBE": 0.0, "PBEsol": 0.13}, "in_r²SCAN+rVV10": {"each_atom's_nearest_in_the_slab_ang": ["H 2.61, H 2.62, H 2.62"], "heights_over_the_clean_slab's_highest_atom_but_H_ang": [2.94], "largest_move_of_a_slab_atom_but_H_ang": 0.01, "bader_charge_e": 0.02, "atoms'_Hirshfeld_moments_muB": [0.0], "moment_of_the_cell_muB": 0.0, "work_function_eV": 2.84}}, "free_atom's_unpaired_electrons": {"r²SCAN+rVV10": 0.0, "RPBE": 0.0, "PBEsol": 0.0}, "bulk_metal_cohesive_energy_eV": {"r²SCAN+rVV10": 1.69, "RPBE": 0.74, "PBEsol": 1.58}, "clean_slab_in_r²SCAN+rVV10": {"work_function_eV": 2.51}, "other_runs": "Those of the lone adatom, the clean slab and the other references are in this pair's record of two atoms, and each smaller cluster's in its own.", "notes_on_the_results": {"doubts": ["The lone adatom is only metastable. A separate search found one that stretches or opens a bond of the surface, and is more strongly bound by 0.87 eV in r²SCAN+rVV10 (81% of its binding)."]}, "run_times": ["relaxations with a learned potential, and not DFT, 3 runs (123 atoms): 1 to 8 s each on one shared H100.", "search for a cluster's structures on the learned potential PET-MAD-S v1.6.0 (123 atoms): 483 s on 8 vCPUs (AMD EPYC).", "search for a cluster's structures on the learned potential PET-OMat-S v1.0.0 (123 atoms): 382 s on 8 vCPUs (AMD EPYC).", "r²SCAN+rVV10 points of a first look at a cluster, in the DFT code, 2 runs (123 atoms): 10 to 12 s each on one H100.", "r²SCAN+rVV10 points of a first look at a cluster (first steps chosen on PET-MAD-S v1.6.0, corrected to them), in the DFT code, 6 runs (123 atoms): 19 to 33 s each on one H100.", "r²SCAN+rVV10 points of a first look at a cluster (first steps chosen on PET-OMat-S v1.0.0, corrected to them), in the DFT code, 3 runs (123 atoms): 17 to 22 s each on one H100.", "r²SCAN+rVV10 points that relax a cluster (first steps chosen on PET-MAD-S v1.6.0, corrected to them), in the DFT code, 5 runs (123 atoms): 19 to 67 s each on one H100.", "r²SCAN+rVV10 points that relax a cluster (first steps chosen on PET-OMat-S v1.0.0, corrected to them), in the DFT code (123 atoms): 43 s on one H100.", "r²SCAN+rVV10 points that relax a cluster, with the search for lower states (first steps chosen on PET-MAD-S v1.6.0, corrected to them), in the DFT code, 2 runs (123 atoms): 55 to 74 s each on one H100.", "RPBE points that relax a cluster, with the search for lower states (first steps chosen on PET-MAD-S v1.6.0, corrected to them), in the DFT code (123 atoms): 95 s on one H100.", "PBEsol points that relax a cluster, with the search for lower states (first steps chosen on PET-MAD-S v1.6.0, corrected to them), in the DFT code (123 atoms): 50 s on one H100.", "r²SCAN+rVV10 single points of a cluster lifted off its slab, with the search for lower states, in the DFT code (3 atoms): 10 s on one H100."]}